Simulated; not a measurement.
{"material": "P-3m1 CaMg₂N₂(0001) on I-42d AgInTe₂(110)", "family": "junctions of semiconductors and insulators", "design": {"substrate": "AgInTe2", "film": "CaMg2N2", "fit": 1}, "method": "One abrupt interface between two stoichiometric slabs in vacuum, at 0 K, with the film strained to the substrate. Indices are on the axes of each space group's standard setting. Each crystal was relaxed beforehand in r²SCAN+rVV10 in VASP. The learned potential PET-MAD ranked its faces and endings, and with D3 chose the arrangement, and but for magnetic metals and some other magnets set the film's thinning and inner displacements and each slab's far face, which DFT holds as they are. r²SCAN+rVV10 in our DFT code (PAW, 480 eV, dipole correction) relaxed up to 6 Å on each side of the interface, and the same atoms of each slab alone, for up to three pairs of endings. The values are those of the pair with the highest work of separation less the cost of its two cuts, which is the potential's less what the bare slabs gain in DFT. Band edges are those of the unstrained bulk crystals in HSE06, plus any spin–orbit shift from r²SCAN in VASP, lined up by the atoms' potentials in each slab's middle, and followed to the interface along any field there.", "check_against_measurements": {"summary": "The valence offsets were compared with published measurements on 103 pairs, whatever face was measured, and the conduction offsets on 40, many of them derived from measured gaps. They were 0.91 and 0.93 eV off (root mean square). Half of the valence offsets were within 0.38 eV, but 19 missed by over 1 eV, and the worst by 3.9 eV. Sorted afterwards, those with a face that is said to be made neutral by a partly filled plane, or with a warning of a field, did no better than predicting no change, and those with a gap of over 6 eV were about 1.2 eV off. The work and the dipole are unchecked. About a fifth of the library was added after this comparison: most of its magnets, ordered alloys and semimetals, every crystal of over 24 atoms, and those with Pr, Nd or a noble gas.", "properties": {"valence offset": {"bar": "missed, with a mean error in a change of 0.92 eV, against a bar of 0.35 and 1.76 for predicting no change", "least_change_taken_as_resolved": "0.95 eV"}, "conduction offset": {"bar": "missed, with a mean error in a change of 0.70 eV, against a bar of 0.35 and 1.42 for predicting no change", "least_change_taken_as_resolved": "0.95 eV"}}}, "known_limit": "Our DFT code often warns that a k-mesh, which is shifted off Γ, lacks the crystal's symmetry. For 107 bulk crystals with that warning, the HSE06 gaps were within 0.1 eV of VASP's. Its effect on the slabs is untested.", "warnings": ["Nothing tests how far the two crystals would react in time, or whether this interface could be grown. Other faces, endings or oxygen contents can give very different values."], "caution": "Some of these results are doubtful; see the notes after them.", "substrate": {"formula": "AgInTe2", "space_group": "I-42d", "lattice_lengths_A": [6.496, 6.496, 12.691], "face": "(110)", "cells_in_the_ending": 1, "outer_planes_before_relaxing": "AgInTe₂, AgInTe₂ at 2.3 Å", "on_the_relaxed_bare_face": "each element's outermost atom lies at a depth of 0.0 Å for Te, 1.1 Å for In and 1.2 Å for Ag", "hse06_gap_eV": 0.8, "r2scan_rvv10_gap_without_spin_orbit_coupling_eV": 0.55, "spin_orbit_coupling_included": true, "bare_ionisation_energy_eV": 5.24, "bare_electron_affinity_eV": 4.45}, "film": {"formula": "CaMg2N2", "space_group": "P-3m1", "lattice_lengths_A": [3.523, 3.523, 6.041], "face": "(0001)", "cells_in_the_ending": 1, "outer_planes_before_relaxing": "Mg, N at 0.6 Å, Ca at 2.2 Å", "on_the_relaxed_bare_face": "each element's outermost atom lies at a depth of 0.0 Å for Mg, 0.6 Å for N and 2.2 Å for Ca", "note": "The lattice lengths are the unstrained crystal's, and the bare levels the strained film's.", "hse06_gap_eV": 3.31, "r2scan_rvv10_gap_without_spin_orbit_coupling_eV": 2.78, "spin_orbit_coupling_included": false, "bare_ionisation_energy_eV": 3.71, "bare_electron_affinity_eV": 0.41}, "fit": "11 cells of CaMg₂N₂(0001) on 2 of AgInTe₂(110), with [5-4-10] along [1-10], in 116.6 Å² and 245 atoms; the film is strained by +2.0% and −3.4% in the plane and +0.6% along its normal", "values": {"valence_offset_eV": -0.15, "conduction_offset_eV": 2.36, "work_of_separation_J_per_m2": 0.54, "shortest_distance_across_A": 2.13, "interface_dipole_eV": -1.68, "alignment": "between types I and II, as the two valence edges are nearly level"}, "standard_errors": {}, "definitions": {"valence_offset_eV": "The film's valence edge less the substrate's.", "conduction_offset_eV": "The film's conduction edge less the substrate's.", "work_of_separation_J_per_m2": "The energy to part the interface into two relaxed slabs, with the film still strained.", "shortest_distance_across_A": "The shortest distance between an atom of the substrate and one of the film.", "interface_dipole_eV": "How far joining raises the film's levels against the substrate's, from where a common vacuum level puts them."}, "search": ["the learned potential PET-MAD, with D3's dispersion, relaxed 32 placings, and has a work of separation of 0.73 J/m² for this one", "AgInTe₂ ends, before relaxing and in one cell of its face, in AgInTe₂, AgInTe₂ at 2.3 Å", "CaMg₂N₂ ends, before relaxing and in one cell of its face, in Mg, N at 0.6 Å, Ca at 2.2 Å"], "other_endings": [], "bonding": "shortest distance across 2.13 Å (N–In, the film's atom first); contacts within 1.17 times their covalent radii and 0.7 Å of both atoms' shortest: N–In 0.9 per nm² at 2.13 Å, Mg–Te 3.4 per nm² at 2.81–3.11 Å, Mg–In 1.7 per nm² at 3.09–3.30 Å", "structure": {"cell_A": [[5.388, 7.442, 0.0], [-10.28, 7.442, 0.0], [0.0, 0.0, 53.76]], "symbols": "Te Ag In Te Te Ag In Te Te Ag In Te Te Ag In Te Te Ag In Te Te Ag In Te Te Ag In Te Te Ag In Te Te Ag In Te Te Ag In Te Te Ag In Te Te Ag In Te Te Ag In Te Te Ag In Te Te Ag In Te Te Ag In Te Te Ag In Te Te Ag In Te Te Ag In Te Te Ag In Te Mg N Ca N Mg Mg N Ca N Mg Mg N Ca N Mg Mg N Ca N Mg Mg N Ca N Mg Mg N Ca N Mg Mg N Ca N Mg Mg N Ca N Mg Mg N Ca N Mg Mg N Ca N Mg Mg N Ca N Mg Mg N Ca N Mg Mg N Ca N Mg Mg N Ca N Mg Mg N Ca N Mg Mg N Ca N Mg Mg N Ca N Mg Mg N Ca N Mg Mg N Ca N Mg Mg N Ca N Mg Mg N Ca N Mg Mg N Ca N Mg Mg N Ca N Mg Mg N Ca N Mg Mg N Ca N Mg Mg N Ca N Mg Mg N Ca N Mg Mg N Ca N Mg Mg N Ca N Mg Mg N Ca N Mg Mg N Ca N Mg Mg N Ca N Mg Mg N Ca N Mg", "substrate_atoms": 80, "positions_from_the_learned_potential_A": [[-6.42, 10.29, 7.17], [0.92, 7.6, 7.92], [-1.62, 4.16, 7.87], [-1.25, 6.55, 6.67], [2.86, 6.51, 9.51], [-4.61, 14.59, 9.19], [2.59, 3.72, 9.5], [0.02, 2.61, 9.5], [-1.17, 6.5, 11.73], [-1.22, 3.72, 11.75], [-6.36, 7.44, 11.75], [-6.29, 10.25, 11.77], [0.07, 2.81, 14.02], [2.69, 3.72, 14.04], [-10.28, 7.44, 14.04], [2.74, 6.5, 14.06], [-6.31, 10.22, 16.32], [-6.36, 7.44, 16.34], [-1.22, 3.72, 16.34], [-1.15, 6.53, 16.36], [2.77, 6.53, 18.62], [5.39, 7.44, 18.64], [2.69, 3.72, 18.64], [0.05, 2.77, 18.66], [-1.17, 6.5, 20.91], [-1.22, 3.72, 20.93], [-6.36, 7.44, 20.93], [-6.29, 10.25, 20.95], [0.07, 2.81, 23.21], [2.69, 3.72, 23.23], [5.39, 7.44, 23.23], [2.74, 6.5, 23.25], [-6.37, 10.24, 25.59], [-6.12, 7.49, 25.68], [-1.28, 3.67, 25.5], [-1.28, 6.48, 25.59], [2.54, 6.7, 27.83], [-0.38, 0.3, 27.35], [-7.32, 11.3, 28.03], [0.03, 3.0, 27.94], [1.42, 10.29, 7.17], [-6.92, 7.6, 7.92], [-4.07, 11.6, 7.87], [-3.69, 13.99, 6.67], [-4.97, 6.51, 9.51], [-2.17, 7.15, 9.19], [0.14, 11.16, 9.5], [-2.43, 10.05, 9.5], [-3.62, 13.94, 11.73], [-3.67, 11.16, 11.75], [1.47, 7.44, 11.75], [-3.84, 2.81, 11.77], [-2.37, 10.25, 14.02], [0.25, 11.16, 14.04], [-2.45, 7.44, 14.04], [-5.09, 6.5, 14.06], [1.52, 10.22, 16.32], [1.47, 7.44, 16.34], [-3.67, 11.16, 16.34], [-8.98, 6.53, 16.36], [-5.07, 6.53, 18.62], [-2.45, 7.44, 18.64], [0.25, 11.16, 18.64], [-2.4, 10.22, 18.66], [-3.62, 13.94, 20.91], [-3.67, 11.16, 20.93], [1.47, 7.44, 20.93], [-3.84, 2.81, 20.95], [-2.37, 10.25, 23.21], [0.25, 11.16, 23.23], [-2.45, 7.44, 23.23], [-5.09, 6.5, 23.25], [1.54, 10.1, 25.36], [1.33, 7.35, 25.43], [-3.71, 11.19, 25.52], [-8.9, 6.57, 25.56], [-5.51, 5.86, 27.81], [-3.4, 7.38, 27.21], [0.38, 10.36, 27.98], [-2.71, 9.97, 27.84], [0.18, 2.54, 47.09], [-0.25, 4.55, 46.49], [-1.71, 3.26, 44.88], [0.17, 2.65, 43.24], [-0.26, 4.64, 42.7], [0.17, 2.67, 41.0], [-0.26, 4.66, 40.44], [-1.72, 3.33, 38.81], [0.17, 2.67, 37.19], [-0.26, 4.67, 36.62], [0.16, 2.68, 34.92], [-0.25, 4.67, 34.41], [-1.74, 3.41, 32.71], [0.21, 2.75, 31.29], [-0.28, 4.77, 30.46], [-6.76, 10.66, 47.09], [3.09, 5.23, 46.49], [1.63, 3.94, 44.88], [-6.78, 10.77, 43.24], [3.08, 5.32, 42.7], [-6.77, 10.78, 41.0], [3.08, 5.33, 40.44], [1.62, 4.0, 38.81], [-6.78, 10.79, 37.19], [3.08, 5.34, 36.62], [-6.78, 10.8, 34.9], [3.08, 5.34, 34.38], [1.5, 4.17, 32.76], [-6.81, 10.92, 30.05], [3.03, 5.66, 30.41], [4.54, 6.6, 47.09], [-1.28, 1.17, 46.49], [2.65, 7.32, 44.88], [4.53, 6.71, 43.24], [-1.29, 1.26, 42.7], [4.53, 6.72, 41.0], [-1.29, 1.28, 40.44], [2.65, 7.39, 38.81], [4.53, 6.73, 37.19], [-1.29, 1.28, 36.62], [4.52, 6.76, 34.92], [-1.29, 1.3, 34.43], [2.63, 7.5, 32.73], [4.54, 6.82, 31.24], [-1.28, 1.41, 30.47], [-4.45, 7.95, 47.09], [-4.88, 9.96, 46.49], [-6.34, 8.67, 44.88], [-4.46, 8.06, 43.24], [-4.89, 10.05, 42.7], [-4.46, 8.08, 41.0], [-4.89, 10.07, 40.44], [-6.34, 8.74, 38.81], [-4.46, 8.08, 37.19], [-4.89, 10.08, 36.62], [-4.44, 8.1, 34.92], [-4.9, 10.09, 34.38], [-6.3, 8.65, 32.76], [-4.49, 8.2, 31.19], [-4.78, 10.17, 30.27], [-3.42, 11.34, 47.09], [-3.85, 13.35, 46.49], [-5.31, 12.05, 44.88], [-3.44, 11.44, 43.24], [-3.87, 13.44, 42.7], [-3.44, 11.46, 41.0], [-3.86, 13.45, 40.44], [-5.32, 12.12, 38.81], [-3.44, 11.47, 37.19], [-3.87, 13.46, 36.62], [-3.43, 11.47, 34.92], [-3.88, 13.46, 34.41], [-5.26, 12.29, 32.76], [-3.49, 11.57, 31.23], [-3.87, 13.58, 30.52], [-7.79, 7.28, 47.09], [-8.22, 9.29, 46.49], [-9.68, 8.0, 44.88], [-7.8, 7.38, 43.24], [-8.23, 9.38, 42.7], [-7.8, 7.4, 41.0], [-8.23, 9.39, 40.44], [-9.68, 8.06, 38.81], [-7.8, 7.41, 37.19], [-8.23, 9.4, 36.62], [-7.82, 7.42, 34.92], [-8.22, 9.41, 34.39], [-9.68, 8.19, 32.73], [-7.8, 7.51, 31.17], [-8.3, 9.43, 30.41], [-2.13, 5.25, 47.09], [-2.56, 7.26, 46.49], [-4.02, 5.97, 44.88], [-2.15, 5.35, 43.24], [-2.58, 7.35, 42.7], [-2.15, 5.37, 41.0], [-2.58, 7.36, 40.44], [-4.03, 6.03, 38.81], [-2.15, 5.38, 37.19], [-2.58, 7.37, 36.62], [-2.14, 5.4, 34.91], [-2.58, 7.38, 34.41], [-4.02, 6.1, 32.7], [-2.16, 5.47, 31.13], [-2.62, 7.49, 30.45], [-1.11, 8.63, 47.09], [-1.54, 10.64, 46.49], [-3.0, 9.35, 44.88], [-1.12, 8.74, 43.24], [-1.55, 10.73, 42.7], [-1.12, 8.75, 41.0], [-1.55, 10.75, 40.44], [-3.01, 9.42, 38.81], [-1.12, 8.76, 37.19], [-1.55, 10.75, 36.62], [-1.13, 8.78, 34.91], [-1.55, 10.77, 34.42], [-3.04, 9.51, 32.69], [-1.14, 8.83, 31.18], [-1.58, 10.88, 30.49], [-5.47, 4.57, 47.09], [-5.9, 6.58, 46.49], [-1.98, 12.73, 44.88], [-5.49, 4.68, 43.24], [-5.91, 6.67, 42.7], [-5.48, 4.7, 41.0], [-5.91, 6.69, 40.44], [-7.37, 5.36, 38.81], [-5.49, 4.7, 37.19], [-5.91, 6.7, 36.62], [-5.48, 4.72, 34.9], [-5.92, 6.73, 34.4], [-7.35, 5.41, 32.72], [-5.51, 4.76, 31.3], [-5.92, 6.8, 30.42], [1.2, 5.93, 47.09], [0.77, 7.94, 46.49], [-0.69, 6.64, 44.88], [1.19, 6.03, 43.24], [0.76, 8.02, 42.7], [1.19, 6.05, 41.0], [0.76, 8.04, 40.44], [-0.69, 6.71, 38.81], [1.19, 6.06, 37.19], [0.76, 8.05, 36.62], [1.18, 6.09, 34.92], [0.76, 8.07, 34.42], [-0.71, 6.83, 32.67], [1.17, 6.12, 31.26], [0.78, 8.19, 30.44], [2.23, 9.31, 47.09], [-3.59, 3.88, 46.49], [0.34, 10.02, 44.88], [2.22, 9.41, 43.24], [-3.6, 3.97, 42.7], [2.22, 9.43, 41.0], [-3.6, 3.98, 40.44], [0.33, 10.09, 38.81], [2.21, 9.44, 37.19], [-3.6, 3.99, 36.62], [2.21, 9.46, 34.92], [-3.59, 4.01, 34.41], [0.32, 10.17, 32.71], [2.24, 9.52, 31.21], [-3.64, 4.1, 30.49]], "relaxed_positions_A": [[-6.42, 10.29, 7.17], [0.92, 7.6, 7.92], [-1.62, 4.16, 7.87], [-1.25, 6.55, 6.67], [2.86, 6.51, 9.51], [-4.61, 14.59, 9.19], [2.59, 3.72, 9.5], [0.02, 2.61, 9.5], [-1.17, 6.5, 11.73], [-1.22, 3.72, 11.75], [-6.36, 7.44, 11.75], [-6.29, 10.25, 11.77], [0.07, 2.81, 14.02], [2.69, 3.72, 14.04], [-10.28, 7.44, 14.04], [2.74, 6.5, 14.06], [-6.31, 10.22, 16.32], [-6.36, 7.44, 16.34], [-1.22, 3.72, 16.34], [-1.15, 6.53, 16.36], [2.77, 6.53, 18.62], [5.39, 7.44, 18.64], [2.69, 3.72, 18.64], [0.05, 2.77, 18.66], [-1.17, 6.5, 20.91], [-1.22, 3.72, 20.93], [-6.36, 7.44, 20.93], [-6.29, 10.25, 20.95], [0.07, 2.81, 23.21], [2.69, 3.72, 23.23], [5.39, 7.44, 23.23], [2.74, 6.5, 23.25], [-6.36, 10.3, 25.62], [-6.2, 7.56, 25.54], [-1.23, 3.65, 25.52], [-1.24, 6.47, 25.56], [2.52, 6.68, 27.82], [-0.42, 0.29, 27.36], [-7.34, 11.29, 28.08], [0.04, 2.99, 27.95], [1.42, 10.29, 7.17], [-6.92, 7.6, 7.92], [-4.07, 11.6, 7.87], [-3.69, 13.99, 6.67], [-4.97, 6.51, 9.51], [-2.17, 7.15, 9.19], [0.14, 11.16, 9.5], [-2.43, 10.05, 9.5], [-3.62, 13.94, 11.73], [-3.67, 11.16, 11.75], [1.47, 7.44, 11.75], [-3.84, 2.81, 11.77], [-2.37, 10.25, 14.02], [0.25, 11.16, 14.04], [-2.45, 7.44, 14.04], [-5.09, 6.5, 14.06], [1.52, 10.22, 16.32], [1.47, 7.44, 16.34], [-3.67, 11.16, 16.34], [-8.98, 6.53, 16.36], [-5.07, 6.53, 18.62], [-2.45, 7.44, 18.64], [0.25, 11.16, 18.64], [-2.4, 10.22, 18.66], [-3.62, 13.94, 20.91], [-3.67, 11.16, 20.93], [1.47, 7.44, 20.93], [-3.84, 2.81, 20.95], [-2.37, 10.25, 23.21], [0.25, 11.16, 23.23], [-2.45, 7.44, 23.23], [-5.09, 6.5, 23.25], [1.54, 10.12, 25.4], [1.35, 7.37, 25.43], [-3.69, 11.2, 25.53], [-8.92, 6.59, 25.56], [-5.53, 6.11, 27.78], [-3.28, 7.4, 27.17], [0.36, 10.74, 27.87], [-2.51, 9.98, 27.78], [0.17, 2.54, 47.13], [-0.26, 4.55, 46.54], [-1.72, 3.26, 44.93], [0.16, 2.65, 43.29], [-0.27, 4.64, 42.74], [0.16, 2.67, 41.05], [-0.27, 4.66, 40.49], [-1.72, 3.33, 38.86], [0.16, 2.67, 37.23], [-0.27, 4.67, 36.67], [0.15, 2.68, 34.96], [-0.26, 4.68, 34.42], [-1.74, 3.4, 32.74], [0.19, 2.74, 31.32], [-0.28, 4.76, 30.49], [-6.77, 10.66, 47.13], [3.08, 5.23, 46.54], [1.62, 3.94, 44.93], [-6.78, 10.77, 43.29], [3.07, 5.32, 42.74], [-6.78, 10.79, 41.05], [3.07, 5.34, 40.49], [1.61, 4.01, 38.86], [-6.78, 10.79, 37.23], [3.07, 5.34, 36.67], [-6.79, 10.8, 34.94], [3.07, 5.35, 34.39], [1.5, 4.16, 32.79], [-6.81, 10.92, 30.12], [3.03, 5.66, 30.43], [4.54, 6.6, 47.13], [-1.28, 1.17, 46.54], [2.64, 7.32, 44.93], [4.52, 6.71, 43.29], [-1.29, 1.26, 42.74], [4.52, 6.73, 41.05], [-1.29, 1.28, 40.49], [2.64, 7.39, 38.86], [4.52, 6.73, 37.23], [-1.29, 1.28, 36.67], [4.52, 6.76, 34.96], [-1.3, 1.3, 34.44], [2.63, 7.47, 32.77], [4.53, 6.82, 31.27], [-1.28, 1.39, 30.5], [-4.45, 7.96, 47.13], [-4.89, 9.97, 46.54], [-6.35, 8.67, 44.93], [-4.47, 8.06, 43.29], [-4.9, 10.06, 42.74], [-4.47, 8.08, 41.05], [-4.9, 10.07, 40.49], [-6.35, 8.74, 38.86], [-4.47, 8.09, 37.23], [-4.9, 10.08, 36.67], [-4.45, 8.1, 34.96], [-4.91, 10.09, 34.39], [-6.31, 8.66, 32.81], [-4.49, 8.2, 31.23], [-4.8, 10.16, 30.33], [-3.43, 11.34, 47.13], [-3.86, 13.35, 46.54], [-5.32, 12.06, 44.93], [-3.44, 11.44, 43.29], [-3.87, 13.44, 42.74], [-3.44, 11.46, 41.05], [-3.87, 13.45, 40.49], [-5.33, 12.12, 38.86], [-3.44, 11.47, 37.23], [-3.87, 13.46, 36.67], [-3.44, 11.47, 34.96], [-3.88, 13.46, 34.43], [-5.27, 12.29, 32.8], [-3.5, 11.57, 31.26], [-3.88, 13.57, 30.55], [-7.79, 7.28, 47.13], [-8.22, 9.29, 46.54], [-9.68, 8.0, 44.93], [-7.81, 7.39, 43.29], [-8.24, 9.38, 42.74], [-7.81, 7.4, 41.05], [-8.23, 9.4, 40.49], [-9.69, 8.07, 38.86], [-7.81, 7.41, 37.23], [-8.24, 9.4, 36.67], [-7.82, 7.41, 34.97], [-8.23, 9.41, 34.41], [-9.69, 8.18, 32.76], [-7.81, 7.51, 31.21], [-8.31, 9.42, 30.44], [-2.14, 5.25, 47.13], [-2.57, 7.26, 46.54], [-4.03, 5.97, 44.93], [-2.16, 5.36, 43.29], [-2.58, 7.35, 42.74], [-2.15, 5.37, 41.05], [-2.58, 7.37, 40.49], [-4.04, 6.04, 38.86], [-2.16, 5.38, 37.23], [-2.58, 7.37, 36.67], [-2.15, 5.4, 34.95], [-2.58, 7.38, 34.42], [-4.03, 6.1, 32.74], [-2.17, 5.47, 31.17], [-2.62, 7.49, 30.48], [-1.12, 8.63, 47.13], [-1.55, 10.64, 46.54], [-3.01, 9.35, 44.93], [-1.13, 8.74, 43.29], [-1.56, 10.73, 42.74], [-1.13, 8.76, 41.05], [-1.56, 10.75, 40.49], [-3.01, 9.42, 38.86], [-1.13, 8.76, 37.23], [-1.56, 10.76, 36.67], [-1.13, 8.78, 34.95], [-1.56, 10.77, 34.42], [-3.05, 9.51, 32.73], [-1.14, 8.83, 31.19], [-1.6, 10.87, 30.53], [-5.48, 4.57, 47.13], [-5.91, 6.58, 46.54], [-1.98, 12.73, 44.93], [-5.49, 4.68, 43.29], [-5.92, 6.67, 42.74], [-5.49, 4.7, 41.05], [-5.92, 6.69, 40.49], [-7.38, 5.36, 38.86], [-5.49, 4.7, 37.23], [-5.92, 6.7, 36.67], [-5.49, 4.72, 34.94], [-5.93, 6.73, 34.41], [-7.37, 5.41, 32.75], [-5.52, 4.76, 31.3], [-5.92, 6.8, 30.47], [1.2, 5.93, 47.13], [0.77, 7.94, 46.54], [-0.69, 6.64, 44.93], [1.18, 6.03, 43.29], [0.75, 8.03, 42.74], [1.18, 6.05, 41.05], [0.76, 8.04, 40.49], [-0.7, 6.71, 38.86], [1.18, 6.06, 37.23], [0.75, 8.05, 36.67], [1.18, 6.09, 34.95], [0.76, 8.07, 34.42], [-0.72, 6.81, 32.71], [1.16, 6.12, 31.31], [0.77, 8.13, 30.48], [2.22, 9.31, 47.13], [-3.6, 3.88, 46.54], [0.33, 10.03, 44.93], [2.21, 9.42, 43.29], [-3.61, 3.97, 42.74], [2.21, 9.43, 41.05], [-3.61, 3.98, 40.49], [0.32, 10.09, 38.86], [2.21, 9.44, 37.23], [-3.61, 3.99, 36.67], [2.21, 9.46, 34.96], [-3.6, 4.01, 34.42], [0.31, 10.17, 32.74], [2.21, 9.52, 31.19], [-3.64, 4.1, 30.52]], "largest_force_eV_per_A": 0.066}, "notes_on_the_results": {"warnings": ["The joined cell has next to no gap in r²SCAN, so the offsets depend on how the states there are filled."]}, "run_times": ["structure search with the learned potential PET-MAD and D3 (245 atoms): 265 s on 16 vCPUs (AMD EPYC).", "r²SCAN+rVV10 potentials and edges of a bulk crystal in our DFT code, 2 runs (5 to 8 atoms): 5 to 6 s each on 16 vCPUs (AMD EPYC).", "HSE06 band edges of a bulk crystal in our DFT code, 2 runs (5 to 8 atoms): 5 to 16 s each on 16 vCPUs (AMD EPYC).", "r²SCAN+rVV10 relaxation of a slab in our DFT code, 3 runs (80 to 245 atoms): 120 to 2,070 s each on 16 vCPUs (Intel Xeon).", "r²SCAN+rVV10 single point of a slab in our DFT code, 3 runs (80 to 245 atoms): 57 to 614 s each on 16 vCPUs (Intel Xeon)."]}